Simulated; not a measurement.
{"formula": "AgB12H12", "space_group": "P-1", "property": "band gap", "method": {"name": "HSE06, without phonons or spin–orbit coupling", "program": "dft", "known_error": "We have no test on such magnets, and in our tests on 44 magnetic insulators of 3d metals HSE06 missed the measured gap by 0.7 eV on average."}, "notes": ["Whether the gap is direct is judged in the zone of the magnetic cell, which is twice as large as the crystal's primitive cell and folds its bands.", "The remaining notes are on the crystal's structure and ground state.", "r²SCAN+rVV10 can choose the wrong magnetic order, or give one to a crystal that really has none."], "caution": "The crystal's structure or ground state is in some doubt; see the notes after the results.", "structure": {"cell": {"a": 6.331, "b": 6.942, "c": 11.664, "alpha": 84.29, "beta": 78.85, "gamma": 64.34}, "sites": [["Ag", "2i", 0.1258, 0.2222, 0.2516], ["B", "2i", 0.0128, 0.5881, 0.1789], ["B", "2i", 0.0335, 0.0579, 0.7034], ["B", "2i", 0.0832, 0.8098, 0.161], ["B", "2i", 0.1029, 0.6622, 0.296], ["B", "2i", 0.1351, 0.4178, 0.6784], ["B", "2i", 0.1634, 0.1988, 0.6008], ["B", "2i", 0.1667, 0.1805, 0.8951], ["B", "2i", 0.1946, 0.9572, 0.8189], ["B", "2i", 0.302, 0.3248, 0.7937], ["B", "2i", 0.3469, 0.9632, 0.6735], ["B", "2i", 0.4118, 0.1923, 0.6569], ["B", "2i", 0.4244, 0.0455, 0.7904], ["H", "2i", 0.065, 0.0198, 0.3501], ["H", "2i", 0.1153, 0.5832, 0.6212], ["H", "2i", 0.1396, 0.4294, 0.1183], ["H", "2i", 0.1609, 0.2052, 0.4991], ["H", "2i", 0.1695, 0.1733, 0.9967], ["H", "2i", 0.2172, 0.7939, 0.8706], ["H", "2i", 0.252, 0.8109, 0.0963], ["H", "2i", 0.2873, 0.554, 0.3272], ["H", "2i", 0.3882, 0.4263, 0.8265], ["H", "2i", 0.4017, 0.0477, 0.1572], ["H", "2i", 0.4207, 0.8045, 0.4081], ["H", "2i", 0.4711, 0.8035, 0.6208]], "relaxed_in": "r²SCAN+rVV10", "starting_structure": "a guess, made by putting other elements into another crystal's structure, and relaxing or resizing it with learned potentials"}, "values": {"band_gap_eV": 0.95, "gap_type": "indirect", "least_direct_gap_eV": 1.07, "sizes_of_the_largest_moments_within_atomic_spheres_μB": {"Ag": 0.3}}, "ground_state": {"method": "r²SCAN+rVV10", "program": "dft", "energy_above_hull_meV_per_atom": 33, "band_gap_eV": 0.28, "magnetic_order": "antiferromagnetic"}, "notes_on_the_results": {"notes": ["The remaining notes are on the crystal's structure and ground state.", "The crystal's relaxation began in space group Cc with 50 atoms in the primitive cell, and didn't keep that symmetry."]}, "run_times": {"this_property": ["HSE06 single point with band energies, 3 runs (100 atoms, 8 k-points, spin-polarised): from 93 s (bands at 6 k-points) to 2.4 min (bands at 15 k-points) on 32 vCPUs (Intel Xeon), summing to 5.5 min.", "PBEsol+U single point (100 atoms, 4 k-points, spin-polarised): 5 s on 16 vCPUs (AMD EPYC).", "HSE06 single point (100 atoms, 8 k-points, spin-polarised): 52 s on 32 vCPUs (AMD EPYC).", "Together these used 3.4 vCPU-hours."]}}